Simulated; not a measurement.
{"formula": "La2Pt4AgP3", "space_group": "P-4m2", "property": "Bader charges", "method": {"name": "r²SCAN, with Bader's analysis of the density", "program": "our DFT code", "known_error": "In our tests on over 100 crystals, our DFT code's and VASP's mean charges of an element differed by 0.01 e in the median, and by about 0.3 e at most, in perchlorates, where our DFT code's match a calculation with all the electrons."}, "notes": ["Sites are numbered by element in the order of the structure's list, and are given only where an element's atoms differ by 0.05 e or more.", "A Bader charge is not an oxidation state: in a salt it's usually smaller, and in an alloy it also counts how the atoms share the space.", "Our own script averages the atoms' charges, and gives any maximum of the density on a bond between two like atoms of a non-metal or metalloid to those atoms.", "Electrons between the atoms, as in an electride, count as an atom's unless the density has a maximum there.", "The values leave out spin–orbit coupling."], "values": {"mean_charges_e": {"La": 1.69, "Pt": -0.67, "Ag": 0.02, "P": -0.24}, "charges_of_unlike_sites_e": {"Pt1": -0.54, "Pt2": -0.54, "Pt3": -0.79, "P1": -0.46, "P2": -0.14}, "mean_basin_volumes_Å3": {"La": 20.1, "Pt": 20.4, "Ag": 16.9, "P": 16.1}}, "structure": {"cell": {"a": 4.282, "c": 10.198}, "sites": [["La", "2g", 0, 0.5, 0.2449], ["Pt", "1a", 0, 0, 0], ["Pt", "1b", 0.5, 0.5, 0], ["Pt", "2g", 0, 0.5, 0.6503], ["Ag", "1c", 0.5, 0.5, 0.5], ["P", "1d", 0, 0, 0.5], ["P", "2g", 0, 0.5, 0.8762]], "relaxed_in": "r²SCAN", "starting_structure": "a guess, made by putting other elements into a known structure and scaling its cell"}, "ground_state": {"method": "r²SCAN", "program": "our DFT code", "energy_above_hull_meV_per_atom": 182, "magnetic_order": "none"}, "run_times": {"this_property": ["Our DFT code, r²SCAN single point with Bader charges (10 atoms, 486 k-points): 46 s on 4 vCPUs (Intel Xeon)."]}}